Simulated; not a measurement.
{"formula": "NaRa3PdO6", "space_group": "R-3c", "property": "magnetic ground state among collinear orders", "method": {"name": "r²SCAN", "program": "dft", "known_error": "On oxides and halides that come out as metals without a U in our tests, it told rightly whether a magnet has a net moment or is an antiferromagnet in 25 of 44, and gave moments to 32 of 38 that have no magnetic order."}, "notes": ["The moments are spins alone, and a site's is that within a sphere whose radius is about 0.4 of its atom's shortest bond.", "The values with spin–orbit coupling rest on a further run, with no atom moved and the spins started along c. All the others leave it out.", "Nearly all the compounds of Ra from which the hull is built are copies of like elements' compounds, so a missing competing phase is likelier than usual.", "Without a U, r²SCAN can turn an insulating oxide or halide with moments into a metal.", "r²SCAN can give a metal moments that are too large, or that the real one lacks, and can choose the wrong order."], "caution": "Some of these results are doubtful; see the notes after them.", "structure": {"cell": {"a": 10.347, "c": 12.099}, "sites": [["Na", "6a", 0, 0, 0.25], ["Ra", "18e", 0.3586, 0, 0.25], ["Pd", "6b", 0, 0, 0], ["O", "36f", 0.0166, 0.1651, 0.4007]], "relaxed_in": "r²SCAN", "starting_structure": "a guess, made by putting other elements into another crystal's structure, with its cell estimated from like compounds, by learned potentials and a fit to DFT's volumes"}, "values": {"magnetic_order": "ferromagnetic", "kind_of_order_is_decided_in_this_method": true, "net_moment_μB_per_formula_unit": 1.0, "magnetisation_T": 0.062, "site_moments_μB": {"Pd": 0.26, "O": 0.11}, "spin_polarisation_at_fermi_level_percent": -98, "whole_band_gap_of_the_insulating_spin_eV": 2.41, "with_spin_orbit": {"sizes_of_spin_moments_μB": {"Pd": 0.24}, "net_spin_moment_μB_per_formula_unit": 0.95}, "without_it_on_the_same_k_points": {"sizes_of_spin_moments_μB": {"Pd": 0.26}, "net_spin_moment_μB_per_formula_unit": 1.0}, "list_of_orders": [{"order": "parallel spins", "energy_meV_per_magnetic_atom": 0}, {"order": "spins opposed in half of the Pd–Pd pairs at 6.05 Å, 1/6 at 6.31 Å and 1/3 at 7.21 Å", "energy_meV_per_magnetic_atom": 10.7}, {"order": "spins opposed in all of the Pd–Pd pairs at 6.05 Å, 1/3 at 6.31 Å and 2/3 at 7.21 Å", "energy_meV_per_magnetic_atom": 19.9}, {"order": "spins opposed in half of the Pd–Pd pairs at 6.05 Å, half at 6.31 Å and 1/3 at 7.21 Å", "energy_meV_per_magnetic_atom": 22}]}, "ground_state": {"method": "r²SCAN", "program": "dft", "energy_above_hull_meV_per_atom": 0}, "notes_on_the_results": {"notes": ["By their coarse meshes of k-points, the list's energies can be several meV off.", "The polarisation is averaged over about 0.1 eV, and is negative since it favours the minority spin.", "This is the lowest state found from ten collinear starts. The list's distances and energies, per Pd, are from rougher runs with fewer k-points, on the structure relaxed from parallel spins. With the two compared states relaxed and with the full k-points, the best other state of short period (spins opposed in all of the pairs at 6.05 Å, 1/3 at 6.31 Å and 2/3 at 7.21 Å) lies 17.6 meV per Pd higher. An order that turns over less often, as with two layers up and two down, or unevenly, as with one spin in four, lies closer to parallel spins, at +11.1 meV per Pd with the full k-points, but isn't counted as the best other state. The list leaves out further states, from +24 up.", "The Pd ions lie on a symmetry axis and, by a rough count from the net moment, may have their d level partly filled. Uniform strains that split it led to no clearly lower state, but no run started from a Jahn–Teller distortion that alternates from ion to ion. So r²SCAN could have missed a gap that needs such a distortion, or an order of the orbitals or charges.", "The ground state's Fermi level lies about 0.2 eV below a gap of about 2.1 eV, with 2 holes between them for every 22 atoms. It is a half-metal, with its gap in the majority spin."]}}